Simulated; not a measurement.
{"series": "Clusters of 3 atoms on bare WC(0001), ending in W", "what_changes": "the metal", "about": "These values are gathered from the members' own records, and the series may have further members that aren't given here. A pair of members is compared in the methods that have both. The methods disagree on it if two put it in opposite orders, each by more than any stated margin, and it's otherwise too close to tell if one is within that margin. Signs are counted likewise. A percentage is null where the mean size is within the margin. Agreement between methods doesn't show that they're right.", "quantities": [{"quantity": "heaped less flat, for the whole cluster (positive if flat is lower), in eV", "methods_and_checks": ["Slab DFT in our DFT code, on the lowest flat and heaped clusters that a search with learned potentials and DFT found. Each semilocal method relaxed those, and any hybrid's or VASP's values are single points. A positive binding is a gain. One that breaks or much stretches a bond of the slab counts as reacted, and is used only where no other was found, or where most clusters react. A cluster is heaped if an atom sits on top of others, or stands over 1.2 Å above one and clearly further from the slab, so an upright one counts. Any other is called flat, and can be tilted, puckered or even three-dimensional. Either may be a saddle. This method missed our own marks against measurements. In r²SCAN+rVV10, dimers' binding on metals had a median error of 47% (0.09 eV; always guessing the measured median gives 34%), too strong in 6 of 14, with the right sign in 10 of 11 changes over 0.1 eV. Lone atoms' binding, nearly all on metals, had a median error of 26% (0.53 eV; always guessing the measured median gives 15%), too strong in 21 of 26, with the right sign in 48 of 62 changes over 0.1 eV. Whether the flat cluster of six is the lower gave the observed wetting in 50 of 59 pairs, and wrongly said 'wets' in 9 and 'does not wet' in 0, while guessing that metals alone are wetted gets 50. No nitride, silica or passivated face was among these. The search can miss a form's lowest cluster, and the slab, its mesh or a sheet's cell can be too small. A search of twice the effort from another seed, on 25 random pairs whose surface mostly stays intact, ended over 0.1 eV lower for 8 of 129 structures and as much higher for 1 (by at most 1.2 eV, or 11% of that one's binding against free atoms). It found 6 forms that the first hadn't, and missed 3. With a denser mesh (and a metal one layer thicker) or a wider sheet, the binding per atom of 12 clusters of four against free atoms moved by at most 0.09 eV (2%). Heaped less flat moved by at most 0.11 eV (10% of its mean size), but for one case whose new search missed the lowest heap, by 2.0 eV."], "members": [{"member": "Ag", "r²SCAN+rVV10": 1.04, "RPBE": 0.58, "PBEsol": 1.05}, {"member": "Au", "r²SCAN+rVV10": 0.93, "RPBE": 0.47, "PBEsol": 0.98}, {"member": "Cu", "r²SCAN+rVV10": 1.71, "RPBE": 1.22, "PBEsol": 1.7}, {"member": "Ir", "r²SCAN+rVV10": 3.63, "RPBE": 3.22, "PBEsol": 3.61}, {"member": "Ni", "r²SCAN+rVV10": 2.39, "RPBE": 2.19}, {"member": "Pt", "note": "Its own record lists doubts.", "r²SCAN+rVV10": 2.64, "RPBE": 2.17, "PBEsol": 2.55}, {"member": "Re", "r²SCAN+rVV10": 3.12, "RPBE": 2.66, "PBEsol": 3.17}, {"member": "Sn", "note": "Its own record lists doubts.", "r²SCAN+rVV10": 2.39, "RPBE": 1.99, "PBEsol": 2.39}, {"member": "W", "r²SCAN+rVV10": 3.52, "RPBE": 2.94, "PBEsol": 3.42}], "agreement": {"margin": 0.05, "all methods": {"on_each_member's_sign": {"agree": 9, "disagree": 0}, "on_each_pair's_order": {"agree": 34, "disagree": 0, "too_close_to_tell": 2}}, "RPBE against r²SCAN+rVV10": {"on_each_member's_sign": {"agree": 9, "disagree": 0}, "on_each_pair's_order": {"agree": 34, "disagree": 0, "too_close_to_tell": 2}, "mean_difference": -0.437, "mean_absolute_difference_as_percent_of_the_mean_size": 18.4, "mean_absolute_difference_in_changes_between_members_as_percent_of_their_mean_size": 9.0}, "PBEsol against r²SCAN+rVV10": {"on_each_member's_sign": {"agree": 8, "disagree": 0}, "on_each_pair's_order": {"agree": 28, "disagree": 0}, "mean_difference": -0.0138, "mean_absolute_difference_as_percent_of_the_mean_size": 1.7, "mean_absolute_difference_in_changes_between_members_as_percent_of_their_mean_size": 5.2}}}, {"quantity": "binding per atom, against lone adatoms, in eV", "methods_and_checks": ["Slab DFT in our DFT code, on the lowest flat and heaped clusters that a search with learned potentials and DFT found. Each semilocal method relaxed those, and any hybrid's or VASP's values are single points. A positive binding is a gain. One that breaks or much stretches a bond of the slab counts as reacted, and is used only where no other was found, or where most clusters react. A cluster is heaped if an atom sits on top of others, or stands over 1.2 Å above one and clearly further from the slab, so an upright one counts. Any other is called flat, and can be tilted, puckered or even three-dimensional. Either may be a saddle. This method missed our own marks against measurements. In r²SCAN+rVV10, dimers' binding on metals had a median error of 47% (0.09 eV; always guessing the measured median gives 34%), too strong in 6 of 14, with the right sign in 10 of 11 changes over 0.1 eV. Lone atoms' binding, nearly all on metals, had a median error of 26% (0.53 eV; always guessing the measured median gives 15%), too strong in 21 of 26, with the right sign in 48 of 62 changes over 0.1 eV. Whether the flat cluster of six is the lower gave the observed wetting in 50 of 59 pairs, and wrongly said 'wets' in 9 and 'does not wet' in 0, while guessing that metals alone are wetted gets 50. No nitride, silica or passivated face was among these. The search can miss a form's lowest cluster, and the slab, its mesh or a sheet's cell can be too small. A search of twice the effort from another seed, on 25 random pairs whose surface mostly stays intact, ended over 0.1 eV lower for 8 of 129 structures and as much higher for 1 (by at most 1.2 eV, or 11% of that one's binding against free atoms). It found 6 forms that the first hadn't, and missed 3. With a denser mesh (and a metal one layer thicker) or a wider sheet, the binding per atom of 12 clusters of four against free atoms moved by at most 0.09 eV (2%). Heaped less flat moved by at most 0.11 eV (10% of its mean size), but for one case whose new search missed the lowest heap, by 2.0 eV."], "members": [{"member": "Ag", "r²SCAN+rVV10": -0.01, "RPBE": -0.03, "PBEsol": 0.06}, {"member": "Al", "note": "In PBEsol and RPBE a structure is from another search.", "r²SCAN+rVV10": 0.82, "RPBE": 0.78, "PBEsol": 0.87}, {"member": "Au", "r²SCAN+rVV10": -0.02, "RPBE": -0.06, "PBEsol": 0.06}, {"member": "Bi", "r²SCAN+rVV10": 0.06, "RPBE": 0.06, "PBEsol": 0.11}, {"member": "Co", "r²SCAN+rVV10": 0.06, "RPBE": 0.09}, {"member": "Cu", "r²SCAN+rVV10": 0.13, "RPBE": 0.11, "PBEsol": 0.18}, {"member": "Fe", "r²SCAN+rVV10": 0.16, "RPBE": 0.16}, {"member": "In", "r²SCAN+rVV10": 0.32, "RPBE": 0.22, "PBEsol": 0.37}, {"member": "Ir", "r²SCAN+rVV10": 0.22, "RPBE": 0.14, "PBEsol": 0.21}, {"member": "Mg", "note": "Its heaped form is an upright chain, and not a compact mound. Its own record lists doubts.", "r²SCAN+rVV10": 0.16, "RPBE": 0.21, "PBEsol": 0.19}, {"member": "Mn", "r²SCAN+rVV10": 0.28, "RPBE": 0.32, "PBEsol": 0.34}, {"member": "Mo", "r²SCAN+rVV10": 0.27, "RPBE": 0.25, "PBEsol": 0.35}, {"member": "Nb", "note": "Its own record lists doubts.", "r²SCAN+rVV10": 0.31, "RPBE": 0.38, "PBEsol": 0.47}, {"member": "Ni", "r²SCAN+rVV10": 0.17, "RPBE": 0.12}, {"member": "Pd", "note": "Its own record lists doubts.", "r²SCAN+rVV10": 0.09, "RPBE": 0.01, "PBEsol": 0.1}, {"member": "Pt", "note": "Its own record lists doubts.", "r²SCAN+rVV10": 0.08, "RPBE": 0.01, "PBEsol": 0.1}, {"member": "Re", "r²SCAN+rVV10": 0.21, "RPBE": 0.09, "PBEsol": 0.21}, {"member": "Rh", "r²SCAN+rVV10": 0.21, "RPBE": 0.15, "PBEsol": 0.19}, {"member": "Ru", "r²SCAN+rVV10": 0.23, "RPBE": 0.14, "PBEsol": 0.22}, {"member": "Sb", "r²SCAN+rVV10": 0.05, "RPBE": 0.06, "PBEsol": 0.09}, {"member": "Sn", "note": "Its own record lists doubts.", "r²SCAN+rVV10": 0.44, "RPBE": 0.4, "PBEsol": 0.48}, {"member": "Ta", "r²SCAN+rVV10": 0.54, "RPBE": 0.62, "PBEsol": 0.68}, {"member": "Ti", "r²SCAN+rVV10": 0.06, "RPBE": 0.31, "PBEsol": 0.4}, {"member": "W", "r²SCAN+rVV10": 0.38, "RPBE": 0.35, "PBEsol": 0.44}], "agreement": {"margin": 0.04, "RPBE against r²SCAN+rVV10": {"on_each_member's_sign": {"agree": 20, "disagree": 0, "too_close_to_tell": 4}, "on_each_pair's_order": {"agree": 200, "disagree": 15, "too_close_to_tell": 61}, "mean_difference": -0.0138, "mean_absolute_difference_as_percent_of_the_mean_size": 26.3, "mean_absolute_difference_in_changes_between_members_as_percent_of_their_mean_size": 39.9}, "PBEsol against r²SCAN+rVV10": {"on_each_member's_sign": {"agree": 19, "disagree": 0, "too_close_to_tell": 2}, "on_each_pair's_order": {"agree": 157, "disagree": 8, "too_close_to_tell": 45}, "mean_difference": 0.0614, "mean_absolute_difference_as_percent_of_the_mean_size": 28.0, "mean_absolute_difference_in_changes_between_members_as_percent_of_their_mean_size": 34.1}}}, {"quantity": "energy per atom over the bulk metal, in eV", "methods_and_checks": ["Slab DFT in our DFT code, on the lowest flat and heaped clusters that a search with learned potentials and DFT found. Each semilocal method relaxed those, and any hybrid's or VASP's values are single points. A positive binding is a gain. One that breaks or much stretches a bond of the slab counts as reacted, and is used only where no other was found, or where most clusters react. A cluster is heaped if an atom sits on top of others, or stands over 1.2 Å above one and clearly further from the slab, so an upright one counts. Any other is called flat, and can be tilted, puckered or even three-dimensional. Either may be a saddle. This method missed our own marks against measurements. In r²SCAN+rVV10, dimers' binding on metals had a median error of 47% (0.09 eV; always guessing the measured median gives 34%), too strong in 6 of 14, with the right sign in 10 of 11 changes over 0.1 eV. Lone atoms' binding, nearly all on metals, had a median error of 26% (0.53 eV; always guessing the measured median gives 15%), too strong in 21 of 26, with the right sign in 48 of 62 changes over 0.1 eV. Whether the flat cluster of six is the lower gave the observed wetting in 50 of 59 pairs, and wrongly said 'wets' in 9 and 'does not wet' in 0, while guessing that metals alone are wetted gets 50. No nitride, silica or passivated face was among these. The search can miss a form's lowest cluster, and the slab, its mesh or a sheet's cell can be too small. A search of twice the effort from another seed, on 25 random pairs whose surface mostly stays intact, ended over 0.1 eV lower for 8 of 129 structures and as much higher for 1 (by at most 1.2 eV, or 11% of that one's binding against free atoms). It found 6 forms that the first hadn't, and missed 3. With a denser mesh (and a metal one layer thicker) or a wider sheet, the binding per atom of 12 clusters of four against free atoms moved by at most 0.09 eV (2%). Heaped less flat moved by at most 0.11 eV (10% of its mean size), but for one case whose new search missed the lowest heap, by 2.0 eV."], "members": [{"member": "Ag", "r²SCAN+rVV10": 0.07, "RPBE": -0.13, "PBEsol": 0.0}, {"member": "Al", "note": "In PBEsol and RPBE a structure is from another search.", "r²SCAN+rVV10": -0.54, "RPBE": -0.4, "PBEsol": -0.49}, {"member": "Au", "r²SCAN+rVV10": -0.32, "RPBE": -0.52, "PBEsol": -0.37}, {"member": "Co", "r²SCAN+rVV10": 0.39, "RPBE": 0.29}, {"member": "Cu", "r²SCAN+rVV10": 0.18, "RPBE": 0.02, "PBEsol": 0.15}, {"member": "Fe", "r²SCAN+rVV10": 0.41, "RPBE": 0.4}, {"member": "Ir", "r²SCAN+rVV10": 0.02, "RPBE": -0.21, "PBEsol": 0.06}, {"member": "Mg", "note": "Its heaped form is an upright chain, and not a compact mound. Its own record lists doubts.", "r²SCAN+rVV10": -0.33, "RPBE": -0.16, "PBEsol": -0.3}, {"member": "Mo", "r²SCAN+rVV10": 1.14, "RPBE": 1.02, "PBEsol": 1.16}, {"member": "Nb", "note": "Its own record lists doubts.", "r²SCAN+rVV10": 0.66, "RPBE": 0.65, "PBEsol": 0.75}, {"member": "Ni", "r²SCAN+rVV10": 0.12, "RPBE": -0.09}, {"member": "Pd", "note": "Its own record lists doubts.", "r²SCAN+rVV10": -0.52, "RPBE": -0.71, "PBEsol": -0.56}, {"member": "Pt", "note": "Its own record lists doubts.", "r²SCAN+rVV10": -0.68, "RPBE": -0.87, "PBEsol": -0.65}, {"member": "Re", "r²SCAN+rVV10": 1.48, "RPBE": 1.34, "PBEsol": 1.5}, {"member": "Rh", "r²SCAN+rVV10": -0.29, "RPBE": -0.49, "PBEsol": -0.25}, {"member": "Ru", "r²SCAN+rVV10": 0.47, "RPBE": 0.29, "PBEsol": 0.52}, {"member": "Ta", "r²SCAN+rVV10": 1.11, "RPBE": 1.02, "PBEsol": 1.1}, {"member": "Ti", "r²SCAN+rVV10": 0.12, "RPBE": 0.22, "PBEsol": 0.25}, {"member": "W", "r²SCAN+rVV10": 1.84, "RPBE": 1.65, "PBEsol": 1.77}], "agreement": {"margin": 0.04, "RPBE against r²SCAN+rVV10": {"on_each_member's_sign": {"agree": 15, "disagree": 2, "too_close_to_tell": 2}, "on_each_pair's_order": {"agree": 156, "disagree": 5, "too_close_to_tell": 10}, "mean_difference": -0.106, "mean_absolute_difference_as_percent_of_the_mean_size": 26.5, "mean_absolute_difference_in_changes_between_members_as_percent_of_their_mean_size": 16.6}, "PBEsol against r²SCAN+rVV10": {"on_each_member's_sign": {"agree": 14, "disagree": 0, "too_close_to_tell": 2}, "on_each_pair's_order": {"agree": 113, "disagree": 2, "too_close_to_tell": 5}, "mean_difference": 0.0144, "mean_absolute_difference_as_percent_of_the_mean_size": 7.9, "mean_absolute_difference_in_changes_between_members_as_percent_of_their_mean_size": 7.3}}}]}